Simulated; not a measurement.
{"solid": "NbB2", "about": "A crystal that was tested as a rival to conductors in their atomic layer deposition. It may be unstable, or no solid at these temperatures. It was relaxed from a database's structure, with no shaking. No other forms were searched, so this needn't be the lowest or the usual one.", "method": "Plane-wave PAW DFT, with no Hubbard U or spin–orbit coupling. rev-vdW-DF2 made the structures, and the other functionals are single points on those. Each energy had a search for lower electronic states, and is extrapolated to no smearing. optB88-vdW is close kin to rev-vdW-DF2, so their agreement shows little, and RPBE has no dispersion, which leaves layered and molecular crystals strained or unbound. Every functional's thermal terms come from rev-vdW-DF2's harmonic phonons (by phonopy), at a fixed volume, with no electronic, magnetic or configurational entropy. Melting, sublimation and other changes of phase are ignored.", "lab_check": "This sort of solid hasn't been checked against measurements here.", "formation_in_eV_an_atom": {"from": "solid Nb and α-boron", "static_energy": {"rev-vdW-DF2": -0.733, "r²SCAN+rVV10": -0.771, "optB88-vdW": -0.681, "RPBE": -0.717}, "agreement_on_that": "The methods agree on the sign, and range over 0.09 eV an atom, or 12% of their mean.", "enthalpy_at_298_K": {"rev-vdW-DF2": -0.742, "r²SCAN+rVV10": -0.78, "optB88-vdW": -0.691, "RPBE": -0.727}, "free_energy_at_200_°C": {"rev-vdW-DF2": -0.731, "r²SCAN+rVV10": -0.769, "optB88-vdW": -0.679, "RPBE": -0.715}, "free_energy_at_300_°C": {"rev-vdW-DF2": -0.729, "r²SCAN+rVV10": -0.767, "optB88-vdW": -0.677, "RPBE": -0.713}, "free_energy_at_400_°C": {"rev-vdW-DF2": -0.727, "r²SCAN+rVV10": -0.765, "optB88-vdW": -0.676, "RPBE": -0.712}}, "in_rev-vdW-DF2": {"space_group": "P6/mmm (191)", "volume_in_Å³_an_atom": 9.24, "shortest_distances_in_Å": {"B–B": 1.79, "B–Nb": 2.444, "Nb–Nb": 3.101}, "structure": {"cell": {"a_Å": 3.101, "b_Å": 3.101, "c_Å": 3.328, "alpha": 90.0, "beta": 90.0, "gamma": 120.0}, "fractional_positions": "Nb 0.0000 0.0000 0.0000; B 0.3333 0.6667 0.5000; B 0.6667 0.3333 0.5000"}, "phonons": {"atoms_in_the_supercell": 48, "highest_in_cm⁻¹_with_no_LO–TO_splitting": 791, "zero_point_energy_in_eV_an_atom": 0.087, "entropy_at_298_K_in_J/K_a_mole_of_formula_units": 40.2}}, "run_times": ["rev-vdW-DF2 relaxation of a crystal (3 atoms): 6 s on 16 vCPUs (AMD EPYC).", "rev-vdW-DF2 single point, with a search for lower electronic states (3 atoms): 5 s on 16 vCPUs (AMD EPYC).", "r²SCAN+rVV10 single point, with a search for lower electronic states (3 atoms): 13 s on 16 vCPUs (AMD EPYC).", "optB88-vdW single point, with a search for lower electronic states (3 atoms): 5 s on 16 vCPUs (AMD EPYC).", "RPBE single point, with a search for lower electronic states (3 atoms): 5 s on 16 vCPUs (AMD EPYC).", "rev-vdW-DF2 forces for phonopy's finite displacements, in the DFT code (48 atoms): 30 s on 16 vCPUs (AMD EPYC)."]}